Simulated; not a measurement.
{"property": "local vibrational modes of a defect", "host": "α-quartz SiO₂", "formula": "SiO2", "defect": "P on a site of Si paired with Sn on a site of Si", "symbol": "P_Si–Sn_Si", "charge": "0", "space_group_of_the_host": "P3_221", "series": ["Local modes of P on a site of Si paired with another defect, in α-quartz SiO₂", "Local modes of P_Si–Sn_Si in α-quartz SiO₂, by charge", "Local modes of P_Si–Sn_Si(0) across hosts"], "method": "Every value is calculated by DFT, and not measured, in the plane-wave PAW program VASP 6.6.1, and is in the meta-GGA r²SCAN unless it's under another method's name. The cell has 72 sites, on the lattice of r²SCAN in our DFT code, with one mean-value k-point, a cutoff of 500 eV and the PAW files O_GW_new, P_GW, Si and Sn_d. Each run began with a rough one in PBEsol. The form and spin that it starts from were the lowest at this charge in HSE06, in a search of many sites, shapes and spins in our DFT code, on an earlier build, in which this charge is stable for some Fermi levels. That leaves out states whose carrier spreads into the host's bands. Such a search misses a lower form in about 4% of cases. r²SCAN relaxed that start, and moved the light atom (P#1) by ±0.02 Å along three axes. The other force constants began as the perfect supercell's in r²SCAN, with guessed springs for new bonds. Those that a local mode needs were then calculated, by further moves along it, until at least 95% of it lay along calculated moves. That analysis is by our own code. To compare methods, the screened hybrid HSE06 and the GGAs PBEsol and RPBE were each set to relax the defect in that cell, and to move one light atom there along its stiffest axis. All keep that one lattice. Each method's own would change its values. There is no dispersion term, spin–orbit coupling, temperature or zero-point expansion of the lattice.", "lab_check": "For modes of heavier atoms, r²SCAN passed a check against 45 measured lines in semiconductors, with none in an oxide. It found no mode for one. Its harmonic values of the rest were 2.0% off on average and 9% at worst, and its changes between defects in one host were 8% off, with the right sign in 269 of the 270 that were over 3%. HSE06 was about 2% off, and PBEsol and RPBE 3 to 4% too low. Over both H and heavier atoms, 45 isotope shifts were 4.6% off. Most of the measured lines were read in abstracts, reviews and tables, and no mode in a gap of the host's bands was among them.", "known_error": "In 95 defects in oxides, nitrides and other crystals with wide gaps, a cell of about twice this size changed local modes by 0.5% on average and 2.6% at most, but for one that relaxed otherwise. A 2×2×2 k-mesh changed those of about 120 defects by 0.2% on average and 3% at most. Harder PAW files at 950 eV changed 115 defects' modes by 0.5% on average and 7% at most. Moving every atom changed three defects' by at most 0.2%. A mode near a band's edge can count as local in one cell and not in another, and one can be missed if it's weakly localised, above all in a gap, or if it lies mostly on a displaced neighbour. Under 1,000 cm⁻¹ HSE06's values, which come from its forces, are now and then rough. ", "definitions": "A local mode here lies outside the perfect crystal's phonon bands (over 1% above their top, or in a gap and 2.5% clear of them), and has at least 30% of its kinetic energy on the light atoms and their neighbours. The defect's other atoms may have modes of their own, which are given apart, and only where they were calculated and lie over 2% above the bands. The point group is that of the atoms within about 3 Å of the defect, to 0.05 Å. Modes that it makes degenerate are given as one, at their mean, since the cell's shape and its k-points can split them, and can lower the point group too. Wavenumbers are harmonic unless they're called anharmonic, and are for each element's commonest isotope. Whether a mode shows in infrared absorption or Raman scattering isn't calculated. A light atom's force constants and own wavenumbers are with every other atom held, along its three principal axes, and aren't lines of a spectrum. Its quartiles are those of the wavenumbers among which its kinetic energy along that axis is shared once all atoms move. Inside the host's bands these are rough, since they rest mostly on the perfect crystal's force constants, and are no sharp lines. A small v is a vacancy.", "structure_in_r²SCAN": {"shape": "One Sn lies 0.31 Å from a 4-fold site of Si, with 4 O at 1.98 to 2.18 Å. One P lies 0.33 Å from a 4-fold site of Si, with 4 O at 1.49 to 1.55 Å. Those two atoms are 3.23 Å apart.", "point_group": "C1", "atoms_Å": {"P#1": "0.000 0.000 0.000", "O#2": "1.240 -0.302 0.775", "O#3": "0.447 0.656 -1.321", "O#4": "-0.864 -1.220 -0.405", "O#5": "-0.987 0.919 0.767", "Sn#6": "1.330 -1.950 2.205", "O#7": "0.358 -3.056 3.610"}, "largest_force_left_eV/Å": 0.005}, "electrons_in_r²SCAN": {"net_spin_μB": 1, "moments_in_the_atoms'_spheres_μB": {"O#2": 0.12, "Sn#6": 0.34, "O#7": 0.18}, "least_gap_within_one_spin_at_the_k_point_eV": 3.89, "energies_of_other_net_spins_above_it_unrelaxed_eV": {"3 μB": 6.94}}, "top_of_the_host's_phonon_bands_in_r²SCAN": "1226 cm⁻¹, from the force constants of a perfect cell of 144 sites. Those lack the long-range field of the longest longitudinal optical waves, which may lie higher, or in a gap. Without that field a gap among the optical bands can also close, and a mode in it then isn't listed.", "local_modes": "In r²SCAN none was found about P#1, whose motion is shared among the host's own modes, or only weakly localised.", "light_atoms_in_r²SCAN": [{"atom": "P#1", "neighbours_Å": {"O#2": 1.493, "O#3": 1.541, "O#4": 1.549, "O#5": 1.552}, "principal_axes": [{"axis": "-0.80 0.12 -0.59", "force_constant_eV/Å²": 75.4, "own_wavenumber_cm⁻¹": 814, "quartiles_cm⁻¹": [220, 650, 1160]}, {"axis": "0.60 0.18 -0.78", "force_constant_eV/Å²": 61.8, "own_wavenumber_cm⁻¹": 736, "quartiles_cm⁻¹": [280, 730, 810]}, {"axis": "-0.01 0.98 0.21", "force_constant_eV/Å²": 59.1, "own_wavenumber_cm⁻¹": 720, "quartiles_cm⁻¹": [390, 720, 820]}]}], "own_wavenumber_of_P#1_along_its_stiffest_axis": {"by_method_cm⁻¹": {"r²SCAN": 814, "HSE06": 828, "PBEsol": 794, "RPBE": 785}, "methods'_range_as_%_of_their_mean": 5.3}, "bonds_by_method_Å": {"mean from P#1 to O#2, O#3, O#4 and O#5": {"r²SCAN": 1.534, "HSE06": 1.53, "PBEsol": 1.545, "RPBE": 1.554}}, "host_crystal": {"primitive_cell_Å": ["4.9192 0.0000 0.0000", "-2.4596 4.2602 0.0000", "0.0000 0.0000 5.4160"], "supercell_matrices": {"72 sites": [[-1, -2, -1], [1, 2, -1], [2, 0, -1]]}}, "run_times": ["r²SCAN relaxation, force constants and local modes, in VASP, in the small cell (72 atoms): 3,833 s on 16 vCPUs (AMD EPYC).", "HSE06 relaxation and displacements, in VASP, in the small cell (72 atoms): 4,999 s on 32 vCPUs (AMD EPYC).", "PBEsol relaxation and displacements, in VASP, in the small cell (72 atoms): 1,222 s on 16 vCPUs (AMD EPYC).", "RPBE relaxation and displacements, in VASP, in the small cell (72 atoms): 1,089 s on 16 vCPUs (Intel Xeon).", "r²SCAN single point at another spin, in VASP, in the small cell (72 atoms): 204 s on 16 vCPUs (Intel Xeon)."]}